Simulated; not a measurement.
{"material": "Pm-3m Cu₃Au(100) on Pbca HfO₂(010)", "family": "metals on semiconductors and insulators", "design": {"substrate": "HfO2 Pbca", "film": "Cu3Au", "fit": 1}, "method": "One abrupt interface between two stoichiometric slabs in vacuum, at 0 K, with the film strained to the substrate. Indices are on the axes of each space group's standard setting. Each crystal was relaxed beforehand in r²SCAN+rVV10 in VASP. The learned potential PET-MAD ranked its faces and endings, and with D3 chose the arrangement, and but for magnetic metals and some other magnets set the film's thinning and inner displacements and each slab's far face, which DFT holds as they are. r²SCAN+rVV10 in our DFT code (PAW, 480 eV, dipole correction) relaxed up to 6 Å on each side of the interface, and the same atoms of each slab alone, for up to three pairs of endings. The values are those of the pair with the highest work of separation less the cost of its two cuts, which is the potential's less what the bare slabs gain in DFT. Band edges are those of the unstrained bulk crystals in HSE06, plus any spin–orbit shift from r²SCAN in VASP, lined up by the atoms' potentials in each slab's middle, and followed to the interface along any field there.", "check_against_measurements": {"summary": "The barriers were compared with published measurements on 249 pairs, whatever face was measured and with a pair's two barriers related by its measured gap, and were 0.45 eV off for electrons and 0.53 for holes (root mean square), with the largest misses on wide gaps. Their differences between two substrates under one metal beat predicting none, though for electrons only narrowly without the gaps of over 5 eV, but those between two metals on one substrate didn't: they were 0.44 eV off against 0.38, though 70% of those measured at 0.2 eV or more had the right sign. The works were compared with those of 62 pairs, mostly from liquid drops on ceramics or glass and then raised by 28% (the median by which the solid metals' calculated surface energies exceed their liquids' measured surface tensions), and were 0.76 J/m² too high on average, most of all on nitrides, SiC and diamond, and their differences were worse than predicting none (1.04 against 0.54 J/m²). The dipole is unchecked. Where two metals' barriers were calculated to differ by 0.65 eV or more, the measured difference was typically a third of that, so a ranking of metals is the calculation's, and may not hold in real contacts. The 25 electron barriers that were calculated at 0.6 eV or less, with 1.5 eV or more for holes, were 0.5 eV too low on average. About a fifth of the library was added after this comparison: most of its magnets, ordered alloys and semimetals, every crystal of over 24 atoms, and those with Pr, Nd or a noble gas. Eleven electron barriers with those metals, seven of them Cr's, were then 0.77 eV off, or 0.43 without Cr on BN, which was 2.2 eV too low. Three more were stopped unfinished.", "properties": {"electron barrier": {"bar": "missed, with an error in a change of substrate of 0.63 eV, against a bar of 0.40 and 1.31 for predicting no change", "least_change_taken_as_resolved": "0.65 eV"}, "hole barrier": {"bar": "missed, with an error in a change of substrate of 0.80 eV, against a bar of 0.40 and 1.71 for predicting no change", "least_change_taken_as_resolved": "0.8 eV"}}, "failed": {"a barrier's change between two metals on one substrate": "an error of 0.44 eV, against a bar of 0.40 and 0.38 for predicting no change", "work of separation": "an error in a change of 1.04 J/m², against a bar of 0.45 and 0.54 for predicting no change"}}, "known_limit": "Against measurements of liquid metals on crystals with a gap, this method's works of separation did worse than predicting no change. They are those of ideal, clean faces, and can be many times the measured ones, above all on diamond, SiC and nitrides.", "warnings": ["Nothing tests how far the two crystals would react in time, or whether this interface could be grown. Other faces, endings or oxygen contents can give very different values."], "substrate": {"formula": "HfO2", "space_group": "Pbca", "lattice_lengths_A": [5.037, 9.968, 5.214], "face": "(010)", "cells_in_the_ending": 1, "outer_planes_before_relaxing": "O₂, Hf₂ at 0.9 Å, O₂ at 1.8 Å, O₂ at 2.3 Å", "on_the_relaxed_bare_face": "each element's outermost atom lies at a depth of 0.0 Å for O and 1.0 Å for Hf", "hse06_gap_eV": 6.01, "r2scan_rvv10_gap_without_spin_orbit_coupling_eV": 4.88, "spin_orbit_coupling_included": true, "bare_ionisation_energy_eV": 8.65, "bare_electron_affinity_eV": 2.64}, "film": {"formula": "Cu3Au", "space_group": "Pm-3m", "lattice_lengths_A": [3.726, 3.726, 3.726], "face": "(100)", "cells_in_the_ending": 1, "outer_planes_before_relaxing": "Cu₂, CuAu at 1.9 Å", "on_the_relaxed_bare_face": "each element's outermost atom lies at a depth of 0.0 Å for Cu and 1.8 Å for Au", "note": "The lattice lengths are the unstrained crystal's, and the bare levels the strained film's.", "bare_work_function_eV": 4.63}, "fit": "2 cells of Cu₃Au(100) on 1 of HfO₂(010), with [01-1] along [100], in 26.3 Å² and 80 atoms; the film is strained by −1.1% and −4.4% in the plane and +3.3% along its normal", "values": {"electron_barrier_eV": 1.42, "hole_barrier_eV": 4.59, "work_of_separation_J_per_m2": 1.66, "shortest_distance_across_A": 1.98, "interface_dipole_eV": 0.58}, "standard_errors": {}, "definitions": {"electron_barrier_eV": "The substrate's conduction edge less the Fermi level.", "hole_barrier_eV": "The Fermi level less the substrate's valence edge.", "work_of_separation_J_per_m2": "The energy to part the interface into two relaxed slabs, with the film still strained.", "shortest_distance_across_A": "The shortest distance between an atom of the substrate and one of the film.", "interface_dipole_eV": "How far joining raises the film's levels against the substrate's, from where a common vacuum level puts them."}, "search": ["the learned potential PET-MAD, with D3's dispersion, relaxed 32 placings of 2 pairs of endings, and has a work of separation of 1.88 J/m² for this one", "HfO₂ ends, before relaxing and in one cell of its face, in O₂, Hf₂ at 0.9 Å, O₂ at 1.8 Å, O₂ at 2.3 Å", "Cu₃Au ends, before relaxing and in one cell of its face, in Cu₂, CuAu at 1.9 Å"], "other_endings": ["in the same DFT with Cu₃Au ending in CuAu, Cu₂ at 1.9 Å, which ranks 0.25 J/m² behind: electron barrier 2.28 eV, hole barrier 3.72 eV, dipole +0.04 eV and work of separation 1.41 J/m², with a bare work function of 4.96 eV for Cu₃Au and Cu–O nearest across (its joined cell's furthest atom, of Cu, moved 0.36 Å)"], "bonding": "shortest distance across 1.98 Å (Cu–O, the film's atom first); contacts within 1.17 times their covalent radii and 0.7 Å of both atoms' shortest: Cu–O 15.2 per nm² at 1.98–2.23 Å, Cu–Hf 7.6 per nm² at 2.79–2.85 Å", "structure": {"cell_A": [[5.037, 0.0, 0.0], [0.0, 5.214, 0.0], [0.0, 0.0, 48.0]], "symbols": "O O Hf Hf O O O O Hf Hf O O O O Hf Hf O O O O Hf Hf O O O O Hf Hf O O O O Hf Hf O O O O Hf Hf O O O O Hf Hf O O Cu Au Cu Cu Cu Au Cu Cu Cu Au Cu Cu Cu Au Cu Cu Cu Au Cu Cu Cu Au Cu Cu Cu Au Cu Cu Cu Au Cu Cu", "substrate_atoms": 48, "positions_from_the_learned_potential_A": [[4.57, 4.41, 6.86], [2.06, 3.42, 6.86], [3.69, 2.94, 7.87], [1.17, 4.88, 7.87], [2.49, 1.2, 8.67], [5.0, 1.41, 8.67], [2.56, 3.92, 9.29], [0.04, 3.9, 9.29], [1.27, 2.38, 10.12], [3.79, 0.23, 10.12], [0.63, 0.66, 11.06], [3.15, 1.95, 11.07], [3.17, 4.57, 11.88], [0.65, 3.25, 11.88], [3.81, 2.79, 12.82], [1.29, 5.03, 12.82], [5.02, 1.24, 13.74], [2.51, 1.36, 13.74], [0.01, 3.97, 14.2], [2.53, 3.85, 14.2], [1.23, 2.42, 15.12], [3.75, 0.18, 15.12], [1.86, 0.64, 16.05], [4.37, 1.96, 16.05], [4.37, 4.57, 16.87], [1.86, 3.25, 16.87], [3.75, 2.79, 17.81], [1.23, 5.03, 17.81], [2.53, 1.24, 18.72], [0.01, 1.36, 18.72], [2.51, 3.97, 19.19], [5.02, 3.85, 19.19], [1.29, 2.42, 20.1], [3.81, 0.18, 20.1], [0.63, 0.66, 21.09], [3.15, 1.94, 21.09], [3.16, 4.56, 21.88], [0.64, 3.27, 21.88], [3.81, 2.81, 22.79], [1.29, 5.01, 22.79], [0.04, 1.29, 23.73], [2.56, 1.32, 23.74], [0.01, 3.98, 24.26], [2.53, 3.84, 24.25], [1.25, 2.38, 25.08], [3.76, 0.22, 25.11], [2.13, 0.92, 26.19], [4.66, 1.7, 26.17], [0.92, 1.26, 40.99], [0.92, 3.87, 41.14], [2.17, 2.57, 39.2], [4.69, 2.57, 39.2], [0.91, 1.26, 37.29], [0.91, 3.87, 37.28], [2.17, 2.57, 35.38], [4.69, 2.57, 35.38], [0.91, 1.26, 33.46], [0.91, 3.87, 33.46], [2.17, 2.59, 31.54], [4.68, 2.58, 31.55], [0.92, 1.26, 29.79], [0.89, 3.87, 29.56], [1.99, 2.32, 27.78], [4.41, 3.12, 27.5], [3.43, 3.87, 40.99], [3.43, 1.26, 41.14], [4.69, 5.18, 39.2], [2.17, 5.17, 39.2], [3.43, 3.87, 37.29], [3.43, 1.26, 37.28], [4.69, 5.17, 35.38], [2.17, 5.17, 35.38], [3.43, 3.87, 33.46], [3.43, 1.26, 33.46], [4.69, 5.16, 31.55], [2.18, 5.16, 31.55], [3.41, 3.88, 29.65], [3.44, 1.27, 29.63], [4.89, 0.26, 27.73], [2.39, 4.73, 27.57]], "relaxed_positions_A": [[4.57, 4.41, 6.86], [2.06, 3.42, 6.86], [3.69, 2.94, 7.87], [1.17, 4.88, 7.87], [2.49, 1.2, 8.67], [5.0, 1.41, 8.67], [2.56, 3.92, 9.29], [0.04, 3.9, 9.29], [1.27, 2.38, 10.12], [3.79, 0.23, 10.12], [0.63, 0.66, 11.06], [3.15, 1.95, 11.07], [3.17, 4.57, 11.88], [0.65, 3.25, 11.88], [3.81, 2.79, 12.82], [1.29, 5.03, 12.82], [5.02, 1.24, 13.74], [2.51, 1.36, 13.74], [0.01, 3.97, 14.2], [2.53, 3.85, 14.2], [1.23, 2.42, 15.12], [3.75, 0.18, 15.12], [1.86, 0.64, 16.05], [4.37, 1.96, 16.05], [4.37, 4.57, 16.87], [1.86, 3.25, 16.87], [3.75, 2.79, 17.81], [1.23, 5.03, 17.81], [2.53, 1.24, 18.72], [0.01, 1.36, 18.72], [2.51, 3.97, 19.19], [5.02, 3.85, 19.19], [1.29, 2.42, 20.1], [3.81, 0.18, 20.1], [0.67, 0.64, 21.04], [3.18, 1.96, 21.04], [3.18, 4.56, 21.85], [0.66, 3.26, 21.86], [3.81, 2.8, 22.79], [1.29, 5.02, 22.79], [0.03, 1.27, 23.68], [2.55, 1.33, 23.69], [0.0, 3.98, 24.21], [2.52, 3.84, 24.2], [1.24, 2.38, 25.07], [3.75, 0.21, 25.11], [2.06, 0.86, 26.1], [4.59, 1.76, 26.09], [0.88, 1.28, 41.0], [0.88, 3.89, 41.15], [2.14, 2.59, 39.21], [4.65, 2.58, 39.21], [0.88, 1.28, 37.3], [0.87, 3.89, 37.29], [2.13, 2.58, 35.39], [4.65, 2.58, 35.39], [0.87, 1.28, 33.46], [0.87, 3.89, 33.46], [2.14, 2.61, 31.55], [4.65, 2.6, 31.54], [0.88, 1.28, 29.78], [0.85, 3.89, 29.55], [1.94, 2.34, 27.76], [4.37, 3.14, 27.49], [3.4, 3.89, 41.0], [3.39, 1.28, 41.15], [4.65, 5.19, 39.21], [2.14, 5.19, 39.21], [3.39, 3.89, 37.3], [3.39, 1.28, 37.29], [4.65, 5.19, 35.39], [2.13, 5.19, 35.39], [3.39, 3.89, 33.46], [3.39, 1.28, 33.46], [4.64, 5.17, 31.55], [2.13, 5.18, 31.54], [3.37, 3.89, 29.65], [3.4, 1.29, 29.6], [4.87, 0.29, 27.73], [2.36, 4.75, 27.58]], "largest_force_eV_per_A": 0.017}, "run_times": ["structure search with the learned potential PET-MAD and D3 (80 atoms): 229 s on 16 vCPUs (AMD EPYC).", "r²SCAN+rVV10 potentials and edges of a bulk crystal in our DFT code (24 atoms): 12 s on 16 vCPUs (Intel Xeon).", "HSE06 band edges of a bulk crystal in our DFT code (24 atoms): 25 s on 60 vCPUs (AMD EPYC).", "r²SCAN+rVV10 relaxation of a slab in our DFT code, 5 runs (32 to 80 atoms): 42 to 562 s each on 16 vCPUs (AMD EPYC, Intel Xeon).", "r²SCAN+rVV10 single point of a slab in our DFT code, 5 runs (32 to 80 atoms): 22 to 285 s each on 16 vCPUs (AMD EPYC)."]}